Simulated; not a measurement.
{"material": "P-3m1 Nd₂O₂S(0001) on R-3c Al₂O₃(0001)", "family": "junctions of semiconductors and insulators", "design": {"substrate": "Al2O3", "film": "Nd2O2S", "fit": 1}, "method": "One abrupt interface between two stoichiometric slabs in vacuum, at 0 K, with the film strained to the substrate. Indices are on the axes of each space group's standard setting. Each crystal was relaxed beforehand in r²SCAN+rVV10 in VASP. The learned potential PET-MAD ranked its faces and endings, and with D3 chose the arrangement, and but for magnetic metals and some other magnets set the film's thinning and inner displacements and each slab's far face, which DFT holds as they are. r²SCAN+rVV10 in our DFT code (PAW, 480 eV, dipole correction) relaxed up to 6 Å on each side of the interface, and the same atoms of each slab alone, for up to three pairs of endings. The values are those of the pair with the highest work of separation less the cost of its two cuts, which is the potential's less what the bare slabs gain in DFT. Band edges are those of the unstrained bulk crystals in HSE06, plus any spin–orbit shift from r²SCAN in VASP, lined up by the atoms' potentials in each slab's middle, and followed to the interface along any field there.", "check_against_measurements": {"summary": "The valence offsets were compared with published measurements on 103 pairs, whatever face was measured, and the conduction offsets on 40, many of them derived from measured gaps. They were 0.91 and 0.93 eV off (root mean square). Half of the valence offsets were within 0.38 eV, but 19 missed by over 1 eV, and the worst by 3.9 eV. Sorted afterwards, those with a face that is said to be made neutral by a partly filled plane, or with a warning of a field, did no better than predicting no change, and those with a gap of over 6 eV were about 1.2 eV off. The work and the dipole are unchecked. About a fifth of the library was added after this comparison: most of its magnets, ordered alloys and semimetals, every crystal of over 24 atoms, and those with Pr, Nd or a noble gas.", "properties": {"valence offset": {"bar": "missed, with a mean error in a change of 0.92 eV, against a bar of 0.35 and 1.76 for predicting no change", "least_change_taken_as_resolved": "0.95 eV"}, "conduction offset": {"bar": "missed, with a mean error in a change of 0.70 eV, against a bar of 0.35 and 1.42 for predicting no change", "least_change_taken_as_resolved": "0.95 eV"}}}, "known_limit": "Our DFT code often warns that a k-mesh, which is shifted off Γ, lacks the crystal's symmetry. For 107 bulk crystals with that warning, the HSE06 gaps were within 0.1 eV of VASP's. Its effect on the slabs is untested.", "warnings": ["The 4f electrons of Nd are held in the core, as for a trivalent atom, by pslibrary's PAW files with an added f projector that was set by agreement with VASP.", "In real Nd₂O₂S, 4f levels can lie inside this gap, which may then be narrower by half an eV or more, and neither code has them.", "Nothing tests how far the two crystals would react in time, or whether this interface could be grown. Other faces, endings or oxygen contents can give very different values."], "substrate": {"formula": "Al2O3", "space_group": "R-3c", "lattice_lengths_A": [4.749, 4.749, 12.952], "face": "(0001)", "cells_in_the_ending": 1, "outer_planes_before_relaxing": "Al, O₃ at 0.8 Å, Al at 1.7 Å, Al at 2.2 Å", "on_the_relaxed_bare_face": "each element's outermost atom lies at a depth of 0.0 Å for Al and 0.2 Å for O", "hse06_gap_eV": 8.2, "r2scan_rvv10_gap_without_spin_orbit_coupling_eV": 7.18, "spin_orbit_coupling_included": false, "bare_ionisation_energy_eV": 7.6, "bare_electron_affinity_eV": -0.6}, "film": {"formula": "Nd2O2S", "space_group": "P-3m1", "lattice_lengths_A": [3.958, 3.958, 6.808], "face": "(0001)", "cells_in_the_ending": 1, "outer_planes_before_relaxing": "O, Nd at 0.6 Å, S at 2.5 Å", "on_the_relaxed_bare_face": "each element's outermost atom lies at a depth of 0.0 Å for O, 0.5 Å for Nd and 2.4 Å for S", "note": "The lattice lengths are the unstrained crystal's, and the bare levels the strained film's.", "hse06_gap_eV": 3.89, "r2scan_rvv10_gap_without_spin_orbit_coupling_eV": 3.18, "spin_orbit_coupling_included": true, "bare_ionisation_energy_eV": 5.51, "bare_electron_affinity_eV": 1.62}, "fit": "4 cells of Nd₂O₂S(0001) on 3 of Al₂O₃(0001), with [2-1-10] along [10-10], in 58.6 Å² and 180 atoms; the film is strained by +3.9% and +3.9% in the plane and −3.7% along its normal", "values": {"valence_offset_eV": 1.49, "conduction_offset_eV": -2.81, "work_of_separation_J_per_m2": 1.85, "shortest_distance_across_A": 1.78, "interface_dipole_eV": -0.6, "alignment": "straddling (type I), with the lower conduction edge in Nd₂O₂S and the higher valence edge in Nd₂O₂S"}, "standard_errors": {}, "definitions": {"valence_offset_eV": "The film's valence edge less the substrate's.", "conduction_offset_eV": "The film's conduction edge less the substrate's.", "work_of_separation_J_per_m2": "The energy to part the interface into two relaxed slabs, with the film still strained.", "shortest_distance_across_A": "The shortest distance between an atom of the substrate and one of the film.", "interface_dipole_eV": "How far joining raises the film's levels against the substrate's, from where a common vacuum level puts them."}, "search": ["the learned potential PET-MAD, with D3's dispersion, relaxed 32 placings, and has a work of separation of 1.84 J/m² for this one", "Al₂O₃ ends, before relaxing and in one cell of its face, in Al, O₃ at 0.8 Å, Al at 1.7 Å, Al at 2.2 Å", "Nd₂O₂S ends, before relaxing and in one cell of its face, in O, Nd at 0.6 Å, S at 2.5 Å", "the potential has no spin, and was given La in place of Nd"], "other_endings": [], "bonding": "shortest distance across 1.78 Å (O–Al, the film's atom first); contacts within 1.17 times their covalent radii and 0.7 Å of both atoms' shortest: O–Al 5.1 per nm² at 1.78–1.80 Å, Nd–O 10.2 per nm² at 2.61–3.03 Å, Nd–Al 1.7 per nm² at 3.55 Å", "structure": {"cell_A": [[0.0, 8.226, 0.0], [-7.124, -4.113, 0.0], [0.0, 0.0, 50.4]], "symbols": "Al O O O Al Al O O O Al Al O O O Al Al O O O Al Al O O O Al Al O O O Al Al O O O Al Al O O O Al Al O O O Al Al O O O Al Al O O O Al Al O O O Al Al O O O Al Al O O O Al Al O O O Al Al O O O Al Al O O O Al Al O O O Al Al O O O Al Al O O O Al Al O O O Al Al O O O Al Al O O O Al Al O O O Al O Nd S Nd O O Nd S Nd O O Nd S Nd O O Nd S Nd O O Nd S Nd O O Nd S Nd O O Nd S Nd O O Nd S Nd O O Nd S Nd O O Nd S Nd O O Nd S Nd O O Nd S Nd O", "substrate_atoms": 120, "positions_from_the_learned_potential_A": [[-4.75, 2.74, 7.24], [-3.95, 1.27, 7.43], [-3.87, 4.17, 7.43], [-1.68, 2.78, 7.43], [-2.37, 1.37, 8.32], [-7.12, 4.11, 8.58], [-3.11, 0.09, 9.58], [-0.9, 1.37, 9.58], [-3.11, 2.65, 9.58], [-4.75, 2.74, 10.46], [-2.37, 1.37, 10.91], [-4.02, 4.0, 11.76], [-6.2, 2.74, 11.76], [-4.02, 1.48, 11.76], [-2.37, 4.11, 12.6], [-4.75, 2.74, 13.08], [-3.1, 2.85, 13.92], [-5.67, 4.11, 13.92], [-0.73, 1.26, 13.92], [-2.37, 1.37, 14.75], [-4.75, 0.0, 15.24], [-1.65, 2.63, 16.08], [-3.83, 1.37, 16.08], [-1.65, 0.11, 16.08], [-4.75, 2.74, 16.91], [-2.37, 1.37, 17.4], [-5.48, 1.48, 18.23], [-3.29, 2.74, 18.23], [-5.48, 4.0, 18.23], [-2.37, 4.11, 19.05], [-4.74, 2.74, 19.55], [-4.01, 1.26, 20.47], [-3.85, 4.12, 20.39], [-1.64, 2.84, 20.39], [-2.37, 1.33, 21.39], [-4.74, -0.0, 21.82], [-3.12, -0.02, 22.7], [-0.9, 1.27, 22.45], [-2.99, 2.7, 22.58], [-4.67, 2.92, 22.98], [-7.12, -1.37, 7.24], [-6.32, -2.84, 7.43], [-6.25, 0.06, 7.43], [-4.05, -1.33, 7.43], [-4.75, 5.48, 8.32], [-2.37, 4.11, 8.58], [-5.49, 4.2, 9.58], [-3.27, 5.48, 9.58], [-5.49, -1.46, 9.58], [-7.12, -1.37, 10.46], [-4.75, -2.74, 10.91], [-6.4, -0.11, 11.76], [-1.45, 2.74, 11.76], [-6.4, -2.63, 11.76], [-4.75, -0.0, 12.6], [-7.12, -1.37, 13.08], [-5.48, -1.26, 13.92], [-0.92, 4.11, 13.92], [-3.1, 5.37, 13.92], [-4.75, 5.48, 14.75], [-7.12, 4.11, 15.24], [-4.02, -1.48, 16.08], [-6.2, -2.74, 16.08], [-4.02, 4.22, 16.08], [-0.0, 2.74, 16.91], [-4.75, 5.48, 17.4], [-0.73, 1.48, 18.23], [-5.67, -1.37, 18.23], [-0.73, 4.0, 18.23], [-4.75, -0.0, 19.12], [-0.0, 2.75, 19.55], [-6.38, -2.83, 20.36], [-6.21, 0.01, 20.46], [-4.02, -1.27, 20.46], [-4.78, -2.73, 21.38], [-7.12, -4.11, 21.59], [-5.58, 4.27, 22.46], [-3.29, 5.36, 22.57], [-5.57, -1.4, 22.67], [-0.2, 2.74, 22.96], [-2.37, -1.37, 7.24], [-1.57, 5.38, 7.43], [-1.5, 0.06, 7.43], [-6.43, 2.78, 7.43], [-7.12, 1.37, 8.32], [-4.75, -0.0, 8.58], [-0.74, 4.2, 9.58], [-5.65, 1.37, 9.58], [-0.74, 6.76, 9.58], [-2.37, 6.85, 10.46], [-0.0, 5.48, 10.91], [-1.65, -0.11, 11.76], [-3.83, -1.37, 11.76], [-1.65, 5.6, 11.76], [-0.0, 8.23, 12.6], [-2.37, 6.85, 13.08], [-0.73, 6.97, 13.92], [-3.29, -0.0, 13.92], [-5.48, 1.26, 13.92], [-0.0, 5.48, 14.75], [-2.37, 4.11, 15.24], [-6.4, 2.63, 16.08], [-1.45, 5.48, 16.08], [-6.4, 0.11, 16.08], [-2.37, 6.85, 16.91], [-7.12, 1.37, 17.4], [-3.1, 5.6, 18.23], [-0.92, 6.85, 18.23], [-3.1, -0.11, 18.23], [-7.12, -4.11, 19.04], [-2.38, -1.37, 19.55], [-1.64, 5.39, 20.39], [-1.48, 0.0, 20.36], [-6.38, 2.83, 20.36], [-7.1, 1.39, 21.37], [-2.38, 4.12, 21.6], [-0.84, 4.29, 22.57], [-5.55, 1.41, 22.68], [-0.63, 6.82, 22.46], [-2.25, 6.68, 22.98], [-2.41, -0.0, 43.16], [-1.23, 6.17, 42.62], [-3.6, -2.06, 40.68], [-2.42, -0.0, 38.74], [-1.22, 6.17, 38.11], [-2.41, 0.0, 36.38], [-1.22, 6.17, 35.81], [-3.59, -2.06, 33.97], [-2.41, -0.0, 32.13], [-1.22, 6.17, 31.56], [-2.41, 0.0, 29.82], [-1.23, 6.17, 29.2], [-3.57, 6.1, 27.32], [-2.58, 0.28, 25.38], [-1.94, 6.37, 24.72], [-2.41, 4.11, 43.16], [-1.23, 2.05, 42.62], [-3.6, 2.06, 40.68], [-2.42, 4.11, 38.74], [-1.22, 2.06, 38.11], [-2.41, 4.11, 36.38], [-1.22, 2.06, 35.81], [-3.59, 2.05, 33.97], [-2.41, 4.11, 32.13], [-1.22, 2.06, 31.56], [-2.41, 4.11, 29.82], [-1.22, 2.06, 29.2], [-3.55, 2.11, 27.34], [-2.38, 4.06, 25.17], [-0.56, 2.62, 24.71], [-5.98, -2.06, 43.16], [-4.79, 4.11, 42.62], [-0.04, -0.0, 40.68], [-5.98, -2.06, 38.74], [-4.78, 4.11, 38.11], [-5.97, -2.06, 36.38], [-4.78, 4.11, 35.81], [-0.03, -0.0, 33.97], [-5.97, -2.06, 32.13], [-4.78, 4.11, 31.56], [-5.97, -2.06, 29.82], [-4.78, 4.11, 29.2], [-0.02, 8.21, 27.07], [-5.56, -2.22, 25.25], [-4.61, 3.31, 24.72], [-5.98, 2.05, 43.16], [-4.79, -0.0, 42.62], [-0.04, 4.11, 40.68], [-5.98, 2.05, 38.74], [-4.78, -0.0, 38.11], [-5.97, 2.06, 36.38], [-4.78, -0.0, 35.81], [-0.03, 4.11, 33.97], [-5.97, 2.06, 32.13], [-4.78, -0.0, 31.56], [-5.97, 2.06, 29.82], [-4.79, -0.0, 29.2], [-0.13, 4.13, 27.34], [-6.23, 1.7, 25.27], [-4.79, -0.06, 25.19]], "relaxed_positions_A": [[-4.75, 2.74, 7.24], [-3.95, 1.27, 7.43], [-3.87, 4.17, 7.43], [-1.68, 2.78, 7.43], [-2.37, 1.37, 8.32], [-7.12, 4.11, 8.58], [-3.11, 0.09, 9.58], [-0.9, 1.37, 9.58], [-3.11, 2.65, 9.58], [-4.75, 2.74, 10.46], [-2.37, 1.37, 10.91], [-4.02, 4.0, 11.76], [-6.2, 2.74, 11.76], [-4.02, 1.48, 11.76], [-2.37, 4.11, 12.6], [-4.75, 2.74, 13.08], [-3.1, 2.85, 13.92], [-5.67, 4.11, 13.92], [-0.73, 1.26, 13.92], [-2.37, 1.37, 14.75], [-4.75, 0.0, 15.24], [-1.65, 2.63, 16.08], [-3.83, 1.37, 16.08], [-1.65, 0.11, 16.08], [-4.75, 2.74, 16.91], [-2.37, 1.37, 17.4], [-5.48, 1.48, 18.23], [-3.29, 2.74, 18.23], [-5.48, 4.0, 18.23], [-2.37, 4.11, 19.05], [-4.74, 2.74, 19.55], [-4.01, 1.26, 20.49], [-3.85, 4.12, 20.4], [-1.64, 2.84, 20.4], [-2.36, 1.34, 21.39], [-4.73, -0.0, 21.85], [-3.11, -0.04, 22.74], [-0.89, 1.27, 22.45], [-2.99, 2.71, 22.6], [-4.66, 2.93, 22.99], [-7.12, -1.37, 7.24], [-6.32, -2.84, 7.43], [-6.25, 0.06, 7.43], [-4.05, -1.33, 7.43], [-4.75, 5.48, 8.32], [-2.37, 4.11, 8.58], [-5.49, 4.2, 9.58], [-3.27, 5.48, 9.58], [-5.49, -1.46, 9.58], [-7.12, -1.37, 10.46], [-4.75, -2.74, 10.91], [-6.4, -0.11, 11.76], [-1.45, 2.74, 11.76], [-6.4, -2.63, 11.76], [-4.75, 0.0, 12.6], [-7.12, -1.37, 13.08], [-5.48, -1.26, 13.92], [-0.92, 4.11, 13.92], [-3.1, 5.37, 13.92], [-4.75, 5.48, 14.75], [-7.12, 4.11, 15.24], [-4.02, -1.48, 16.08], [-6.2, -2.74, 16.08], [-4.02, 4.22, 16.08], [0.0, 2.74, 16.91], [-4.75, 5.48, 17.4], [-0.73, 1.48, 18.23], [-5.67, -1.37, 18.23], [-0.73, 4.0, 18.23], [-4.75, -0.0, 19.13], [0.0, 2.75, 19.55], [-6.38, -2.83, 20.35], [-6.21, 0.01, 20.47], [-4.02, -1.26, 20.48], [-4.78, -2.72, 21.37], [-7.12, -4.11, 21.58], [-5.59, 4.28, 22.46], [-3.3, 5.36, 22.58], [-5.58, -1.41, 22.68], [-0.21, 2.75, 22.96], [-2.37, -1.37, 7.24], [-1.57, 5.38, 7.43], [-1.5, 0.06, 7.43], [-6.43, 2.78, 7.43], [-7.12, 1.37, 8.32], [-4.75, -0.0, 8.58], [-0.74, 4.2, 9.58], [-5.65, 1.37, 9.58], [-0.74, 6.76, 9.58], [-2.37, 6.85, 10.46], [-0.0, 5.48, 10.91], [-1.65, -0.11, 11.76], [-3.83, -1.37, 11.76], [-1.65, 5.6, 11.76], [0.0, 8.23, 12.6], [-2.37, 6.85, 13.08], [-0.73, 6.97, 13.92], [-3.29, 0.0, 13.92], [-5.48, 1.26, 13.92], [0.0, 5.48, 14.75], [-2.37, 4.11, 15.24], [-6.4, 2.63, 16.08], [-1.45, 5.48, 16.08], [-6.4, 0.11, 16.08], [-2.37, 6.85, 16.91], [-7.12, 1.37, 17.4], [-3.1, 5.6, 18.23], [-0.92, 6.85, 18.23], [-3.1, -0.11, 18.23], [-7.12, -4.11, 19.04], [-2.38, -1.37, 19.55], [-1.64, 5.39, 20.39], [-1.48, 0.0, 20.36], [-6.38, 2.83, 20.36], [-7.09, 1.4, 21.37], [-2.38, 4.12, 21.59], [-0.84, 4.3, 22.57], [-5.54, 1.41, 22.71], [-0.62, 6.82, 22.46], [-2.23, 6.66, 22.99], [-2.44, -0.01, 42.94], [-1.25, 6.16, 42.4], [-3.63, -2.07, 40.46], [-2.44, -0.01, 38.53], [-1.25, 6.16, 37.9], [-2.44, -0.01, 36.17], [-1.25, 6.16, 35.59], [-3.62, -2.07, 33.75], [-2.44, -0.01, 31.91], [-1.25, 6.16, 31.34], [-2.44, -0.01, 29.61], [-1.25, 6.16, 29.03], [-3.6, 6.07, 27.2], [-2.63, 0.16, 25.38], [-1.86, 6.3, 24.71], [-2.44, 4.1, 42.94], [-1.25, 2.04, 42.4], [-3.63, 2.04, 40.46], [-2.44, 4.1, 38.53], [-1.25, 2.04, 37.9], [-2.44, 4.1, 36.17], [-1.25, 2.05, 35.59], [-3.62, 2.04, 33.75], [-2.44, 4.1, 31.91], [-1.25, 2.04, 31.34], [-2.44, 4.1, 29.61], [-1.24, 2.05, 29.03], [-3.55, 2.09, 27.23], [-2.38, 4.04, 25.15], [-0.58, 2.61, 24.69], [-6.0, -2.07, 42.94], [-4.82, 4.1, 42.4], [-0.06, -0.01, 40.46], [-6.01, -2.07, 38.53], [-4.81, 4.1, 37.9], [-6.0, -2.07, 36.17], [-4.81, 4.1, 35.59], [-0.06, -0.01, 33.75], [-6.0, -2.07, 31.91], [-4.81, 4.1, 31.34], [-6.0, -2.07, 29.61], [-4.8, 4.09, 29.03], [-0.04, 8.2, 26.99], [-5.6, -2.28, 25.16], [-4.64, 3.38, 24.72], [-6.0, 2.04, 42.94], [-4.82, -0.01, 42.4], [-0.06, 4.1, 40.46], [-6.01, 2.04, 38.53], [-4.81, -0.01, 37.9], [-6.0, 2.05, 36.17], [-4.81, -0.01, 35.59], [-0.06, 4.1, 33.75], [-6.0, 2.04, 31.91], [-4.81, -0.01, 31.34], [-6.0, 2.05, 29.61], [-4.82, -0.01, 29.02], [-0.16, 4.16, 27.26], [-6.22, 1.69, 25.22], [-4.83, -0.11, 25.16]], "largest_force_eV_per_A": 0.049}, "run_times": ["structure search with the learned potential PET-MAD and D3 (180 atoms): 617 s on 16 vCPUs (AMD EPYC).", "r²SCAN+rVV10 potentials and edges of a bulk crystal in our DFT code, 2 runs (5 to 10 atoms): 6 to 8 s each on 16 vCPUs (AMD EPYC).", "HSE06 band edges of a bulk crystal in our DFT code (10 atoms): 20 s on 16 vCPUs (Intel Xeon).", "HSE06 band edges of a bulk crystal in our DFT code (5 atoms): 36 s on 16 vCPUs (AMD EPYC).", "r²SCAN+rVV10 relaxation of a slab in our DFT code, 3 runs (60 to 180 atoms): 32 to 187 s each on 16 vCPUs (AMD EPYC).", "r²SCAN+rVV10 single point of a slab in our DFT code, 3 runs (60 to 180 atoms): 20 to 212 s each on 16 vCPUs (AMD EPYC)."]}